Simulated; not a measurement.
{"material": "I4/mmm NbPd₃(101) on P-3m1 HfS₂(0001)", "family": "metals on semiconductors and insulators", "design": {"substrate": "HfS2", "film": "NbPd3", "fit": 1}, "method": "One abrupt interface between two stoichiometric slabs in vacuum, at 0 K, with the film strained to the substrate. Indices are on the axes of each space group's standard setting. Each crystal was relaxed beforehand in r²SCAN+rVV10 in VASP. The learned potential PET-MAD ranked its faces and endings, and with D3 chose the arrangement, and but for magnetic metals and some other magnets set the film's thinning and inner displacements and each slab's far face, which DFT holds as they are. r²SCAN+rVV10 in our DFT code (PAW, 480 eV, dipole correction) relaxed up to 6 Å on each side of the interface, and the same atoms of each slab alone, for up to three pairs of endings. The values are those of the pair with the highest work of separation less the cost of its two cuts, which is the potential's less what the bare slabs gain in DFT. Band edges are those of the unstrained bulk crystals in HSE06, plus any spin–orbit shift from r²SCAN in VASP, lined up by the atoms' potentials in each slab's middle, and followed to the interface along any field there.", "check_against_measurements": {"summary": "The barriers were compared with published measurements on 249 pairs, whatever face was measured and with a pair's two barriers related by its measured gap, and were 0.45 eV off for electrons and 0.53 for holes (root mean square), with the largest misses on wide gaps. Their differences between two substrates under one metal beat predicting none, though for electrons only narrowly without the gaps of over 5 eV, but those between two metals on one substrate didn't: they were 0.44 eV off against 0.38, though 70% of those measured at 0.2 eV or more had the right sign. The works were compared with those of 62 pairs, mostly from liquid drops on ceramics or glass and then raised by 28% (the median by which the solid metals' calculated surface energies exceed their liquids' measured surface tensions), and were 0.76 J/m² too high on average, most of all on nitrides, SiC and diamond, and their differences were worse than predicting none (1.04 against 0.54 J/m²). The dipole is unchecked. Where two metals' barriers were calculated to differ by 0.65 eV or more, the measured difference was typically a third of that, so a ranking of metals is the calculation's, and may not hold in real contacts. The 25 electron barriers that were calculated at 0.6 eV or less, with 1.5 eV or more for holes, were 0.5 eV too low on average. About a fifth of the library was added after this comparison: most of its magnets, ordered alloys and semimetals, every crystal of over 24 atoms, and those with Pr, Nd or a noble gas. Eleven electron barriers with those metals, seven of them Cr's, were then 0.77 eV off, or 0.43 without Cr on BN, which was 2.2 eV too low. Three more were stopped unfinished.", "properties": {"electron barrier": {"bar": "missed, with an error in a change of substrate of 0.63 eV, against a bar of 0.40 and 1.31 for predicting no change", "least_change_taken_as_resolved": "0.65 eV"}, "hole barrier": {"bar": "missed, with an error in a change of substrate of 0.80 eV, against a bar of 0.40 and 1.71 for predicting no change", "least_change_taken_as_resolved": "0.8 eV"}}, "failed": {"a barrier's change between two metals on one substrate": "an error of 0.44 eV, against a bar of 0.40 and 0.38 for predicting no change", "work of separation": "an error in a change of 1.04 J/m², against a bar of 0.45 and 0.54 for predicting no change"}}, "known_limit": "Against measurements of liquid metals on crystals with a gap, this method's works of separation did worse than predicting no change. They are those of ideal, clean faces, and can be many times the measured ones, above all on diamond, SiC and nitrides.", "warnings": ["Nothing tests how far the two crystals would react in time, or whether this interface could be grown. Other faces, endings or oxygen contents can give very different values."], "substrate": {"formula": "HfS2", "space_group": "P-3m1", "lattice_lengths_A": [3.63, 3.63, 5.885], "face": "(0001)", "cells_in_the_ending": 1, "outer_planes_before_relaxing": "S, Hf at 1.4 Å, S at 2.9 Å", "on_the_relaxed_bare_face": "each element's outermost atom lies at a depth of 0.0 Å for S and 1.4 Å for Hf", "hse06_gap_eV": 1.85, "r2scan_rvv10_gap_without_spin_orbit_coupling_eV": 1.33, "spin_orbit_coupling_included": true, "bare_ionisation_energy_eV": 6.81, "bare_electron_affinity_eV": 4.96}, "film": {"formula": "NbPd3", "space_group": "I4/mmm", "lattice_lengths_A": [3.896, 3.896, 7.995], "face": "(101)", "cells_in_the_ending": 1, "outer_planes_before_relaxing": "Nb, Pd at 0.9 Å, Pd at 1.8 Å, Pd at 2.6 Å", "on_the_relaxed_bare_face": "each element's outermost atom lies at a depth of 0.0 Å for Nb and 0.5 Å for Pd", "note": "The lattice lengths are the unstrained crystal's, and the bare levels the strained film's.", "bare_work_function_eV": 3.55}, "fit": "4 cells of NbPd₃(101) on 6 of HfS₂(0001), with [1-3-1] along [11-20], in 68.5 Å² and 136 atoms; the film is strained by +1.8% and −3.0% in the plane and +0.5% along its normal", "values": {"electron_barrier_eV": 0.3, "hole_barrier_eV": 1.54, "work_of_separation_J_per_m2": 1.85, "shortest_distance_across_A": 2.37, "interface_dipole_eV": -1.71}, "standard_errors": {}, "definitions": {"electron_barrier_eV": "The substrate's conduction edge less the Fermi level.", "hole_barrier_eV": "The Fermi level less the substrate's valence edge.", "work_of_separation_J_per_m2": "The energy to part the interface into two relaxed slabs, with the film still strained.", "shortest_distance_across_A": "The shortest distance between an atom of the substrate and one of the film.", "interface_dipole_eV": "How far joining raises the film's levels against the substrate's, from where a common vacuum level puts them."}, "search": ["the learned potential PET-MAD, with D3's dispersion, relaxed 48 placings of 3 pairs of endings, and has a work of separation of 2.18 J/m² for this one", "HfS₂ ends, before relaxing and in one cell of its face, in S, Hf at 1.4 Å, S at 2.9 Å", "NbPd₃ ends, before relaxing and in one cell of its face, in Nb, Pd at 0.9 Å, Pd at 1.8 Å, Pd at 2.6 Å"], "other_endings": ["in the same DFT with NbPd₃ ending in Pd, Nb at 0.9 Å, Pd at 1.8 Å, Pd at 2.6 Å, which ranks 0.25 J/m² behind: electron barrier 0.25 eV, hole barrier 1.60 eV, dipole −0.60 eV and work of separation 1.39 J/m², with a bare work function of 4.61 eV for NbPd₃ and Pd–S nearest across (its joined cell's furthest atom, of Pd, moved 0.37 Å; less sure, for charge in r²SCAN's own bands)", "in the same DFT with NbPd₃ ending in Pd, Pd at 0.9 Å, Nb at 1.8 Å, Pd at 2.6 Å, which ranks 0.50 J/m² behind: electron barrier 0.26 eV, hole barrier 1.59 eV, dipole −0.57 eV and work of separation 1.15 J/m², with a bare work function of 4.66 eV for NbPd₃ and Pd–S nearest across (its joined cell's furthest atom, of S, moved 0.25 Å; less sure, for charge in r²SCAN's own bands)"], "bonding": "shortest distance across 2.37 Å (Nb–S, the film's atom first); contacts within 1.17 times their covalent radii and 0.7 Å of both atoms' shortest: Nb–S 13.1 per nm² at 2.37–2.69 Å, Pd–S 5.8 per nm² at 2.66–2.82 Å, Nb–Hf 1.5 per nm² at 3.22 Å", "structure": {"cell_A": [[-7.26, 0.0, 0.0], [1.815, -9.431, 0.0], [0.0, 0.0, 50.4]], "symbols": "S Hf S S Hf S S Hf S S Hf S S Hf S S Hf S S Hf S S Hf S S Hf S S Hf S S Hf S S Hf S S Hf S S Hf S S Hf S S Hf S S Hf S S Hf S S Hf S S Hf S S Hf S S Hf S S Hf S S Hf S Pd Pd Pd Nb Pd Pd Pd Nb Pd Pd Pd Nb Pd Pd Pd Nb Pd Pd Pd Nb Pd Pd Pd Nb Pd Pd Pd Nb Pd Pd Pd Nb Pd Pd Pd Nb Pd Pd Pd Nb Pd Pd Pd Nb Pd Pd Pd Nb Pd Pd Pd Nb Pd Pd Pd Nb Pd Pd Pd Nb Pd Pd Pd Nb", "substrate_atoms": 72, "positions_from_the_learned_potential_A": [[-1.82, -5.25, 7.62], [-3.64, -6.3, 9.06], [-3.63, -4.2, 10.49], [-1.81, -5.24, 13.51], [-3.63, -6.29, 14.94], [-3.63, -4.19, 16.38], [-1.81, -5.24, 19.39], [-3.63, -6.29, 20.83], [-3.63, -4.19, 22.26], [-1.84, -5.26, 25.29], [-3.77, -6.21, 26.67], [-3.67, -4.2, 28.24], [-3.63, -2.1, 7.62], [-5.45, -3.16, 9.06], [-5.45, -1.06, 10.49], [-3.63, -2.1, 13.51], [-5.44, -3.14, 14.94], [-5.44, -1.05, 16.38], [-3.63, -2.1, 19.39], [-5.44, -3.14, 20.83], [-5.44, -1.05, 22.26], [-3.7, -2.22, 25.23], [-5.55, -3.21, 26.76], [-5.36, -0.99, 28.1], [-5.45, -5.25, 7.62], [-0.01, -6.3, 9.06], [-0.0, -4.2, 10.49], [-5.44, -5.24, 13.51], [0.0, -6.29, 14.94], [0.0, -4.19, 16.38], [-5.44, -5.24, 19.39], [0.0, -6.29, 20.83], [0.0, -4.19, 22.26], [-5.5, -5.21, 25.2], [0.06, -6.18, 26.76], [-0.15, -4.05, 28.32], [-0.0, -2.1, 7.62], [-1.82, -3.16, 9.06], [-1.82, -1.06, 10.49], [0.0, -2.1, 13.51], [-1.81, -3.14, 14.94], [-1.81, -1.05, 16.38], [0.0, -2.1, 19.39], [-1.81, -3.14, 20.83], [-1.81, -1.05, 22.26], [-0.03, -2.14, 25.25], [-1.84, -3.19, 26.67], [-1.81, -0.98, 28.09], [-0.0, -8.39, 7.62], [-3.64, -0.01, 9.06], [-1.82, -7.34, 10.49], [0.0, -8.38, 13.51], [-3.63, -0.0, 14.94], [-1.81, -7.33, 16.38], [0.0, -8.38, 19.39], [-3.63, -0.0, 20.83], [-1.81, -7.33, 22.26], [0.02, -8.3, 25.21], [-3.64, -0.07, 26.37], [-1.86, -7.45, 27.9], [-3.63, -8.39, 7.62], [-0.01, -0.01, 9.06], [-5.45, -7.34, 10.49], [-3.63, -8.38, 13.51], [0.0, 0.0, 14.94], [-5.44, -7.33, 16.38], [-3.63, -8.38, 19.39], [0.0, 0.0, 20.83], [-5.44, -7.33, 22.26], [-3.65, -8.32, 25.16], [-5.43, -9.41, 26.57], [-5.46, -7.44, 28.2], [-1.08, -1.51, 42.78], [0.42, -3.66, 42.02], [-6.23, -1.07, 41.13], [-4.75, -3.18, 40.38], [-0.09, -2.91, 39.38], [-6.76, -0.33, 38.53], [-5.28, -2.44, 37.67], [-0.61, -2.19, 36.79], [-6.38, -4.29, 35.92], [-5.81, -1.69, 35.03], [-1.16, -1.43, 34.17], [0.36, -3.52, 33.3], [-6.36, -0.95, 32.38], [-4.85, -3.06, 31.46], [-0.16, -2.81, 30.59], [-2.71, -2.54, 29.82], [-0.17, -6.23, 42.78], [1.33, -8.38, 42.02], [-5.33, -5.79, 41.13], [-3.85, -7.89, 40.38], [0.82, -7.63, 39.38], [-5.85, -5.04, 38.53], [-4.37, -7.16, 37.67], [0.29, -6.9, 36.79], [-5.48, -9.0, 35.92], [-4.89, -6.4, 35.03], [-0.23, -6.15, 34.17], [1.27, -8.26, 33.33], [-5.4, -5.63, 32.42], [-3.98, -7.8, 31.47], [0.69, -7.55, 30.74], [-1.86, -7.21, 30.22], [-3.35, -8.58, 42.78], [-3.66, -1.31, 42.02], [-1.24, -8.15, 41.13], [-1.58, -0.82, 40.38], [-4.17, -0.55, 39.38], [-1.77, -7.4, 38.53], [-2.1, -0.08, 37.67], [-2.88, -9.26, 36.79], [-3.21, -1.93, 35.92], [-0.82, -8.77, 35.09], [-3.42, -8.52, 34.17], [-3.8, -1.23, 33.24], [-1.34, -8.09, 32.54], [-1.71, -0.7, 31.53], [-4.33, -0.5, 30.59], [-7.09, -0.16, 29.71], [-4.25, -3.87, 42.78], [-2.75, -6.02, 42.02], [-2.15, -3.43, 41.13], [-0.67, -5.53, 40.38], [-3.27, -5.27, 39.38], [-2.68, -2.68, 38.53], [-1.19, -4.8, 37.67], [-3.79, -4.54, 36.79], [-2.3, -6.64, 35.92], [-1.72, -4.04, 35.05], [-4.31, -3.8, 34.16], [-2.81, -5.89, 33.29], [-2.22, -3.29, 32.44], [-0.67, -5.33, 31.5], [-3.26, -5.15, 30.73], [-5.63, -5.29, 29.37]], "relaxed_positions_A": [[-1.82, -5.25, 7.62], [-3.64, -6.3, 9.06], [-3.63, -4.2, 10.49], [-1.81, -5.24, 13.51], [-3.63, -6.29, 14.94], [-3.63, -4.19, 16.38], [-1.81, -5.24, 19.39], [-3.63, -6.29, 20.83], [-3.63, -4.19, 22.26], [-1.79, -5.31, 25.25], [-3.7, -6.23, 26.67], [-3.55, -4.29, 28.25], [-3.63, -2.1, 7.62], [-5.45, -3.16, 9.06], [-5.45, -1.06, 10.49], [-3.63, -2.1, 13.51], [-5.44, -3.14, 14.94], [-5.44, -1.05, 16.38], [-3.63, -2.1, 19.39], [-5.44, -3.14, 20.83], [-5.44, -1.05, 22.26], [-3.62, -2.25, 25.27], [-5.47, -3.27, 26.81], [-5.28, -1.03, 28.13], [-5.45, -5.25, 7.62], [-0.01, -6.3, 9.06], [-0.0, -4.2, 10.49], [-5.44, -5.24, 13.51], [0.0, -6.29, 14.94], [0.0, -4.19, 16.38], [-5.44, -5.24, 19.39], [0.0, -6.29, 20.83], [0.0, -4.19, 22.26], [-5.43, -5.24, 25.2], [0.11, -6.21, 26.72], [-0.08, -4.12, 28.3], [-0.0, -2.1, 7.62], [-1.82, -3.16, 9.06], [-1.82, -1.06, 10.49], [0.0, -2.1, 13.51], [-1.81, -3.14, 14.94], [-1.81, -1.05, 16.38], [0.0, -2.1, 19.39], [-1.81, -3.14, 20.83], [-1.81, -1.05, 22.26], [0.06, -2.16, 25.26], [-1.72, -3.26, 26.66], [-1.75, -1.03, 28.12], [-0.0, -8.39, 7.62], [-3.64, -0.01, 9.06], [-1.82, -7.34, 10.49], [0.0, -8.38, 13.51], [-3.63, 0.0, 14.94], [-1.81, -7.33, 16.38], [0.0, -8.38, 19.39], [-3.63, 0.0, 20.83], [-1.81, -7.33, 22.26], [0.08, -8.36, 25.18], [-3.58, -0.09, 26.39], [-1.77, -7.48, 27.93], [-3.63, -8.39, 7.62], [-0.01, -0.01, 9.06], [-5.45, -7.34, 10.49], [-3.63, -8.38, 13.51], [0.0, 0.0, 14.94], [-5.44, -7.33, 16.38], [-3.63, -8.38, 19.39], [0.0, 0.0, 20.83], [-5.44, -7.33, 22.26], [-3.59, -8.37, 25.17], [-5.37, -9.45, 26.56], [-5.43, -7.47, 28.17], [-1.13, -1.47, 42.81], [0.37, -3.62, 42.06], [-6.29, -1.03, 41.17], [-4.81, -3.13, 40.42], [-0.14, -2.87, 39.42], [-6.81, -0.28, 38.57], [-5.33, -2.4, 37.71], [-0.67, -2.14, 36.83], [-6.44, -4.24, 35.95], [-5.85, -1.64, 35.07], [-1.2, -1.39, 34.21], [0.3, -3.49, 33.31], [-6.4, -0.9, 32.42], [-4.96, -3.04, 31.46], [-0.29, -2.71, 30.61], [-2.87, -2.5, 29.87], [-0.22, -6.18, 42.81], [1.28, -8.33, 42.06], [-5.38, -5.75, 41.17], [-3.9, -7.85, 40.42], [0.76, -7.58, 39.42], [-5.91, -5.0, 38.57], [-4.42, -7.11, 37.71], [0.24, -6.86, 36.83], [-5.53, -8.96, 35.95], [-4.94, -6.35, 35.08], [-0.27, -6.12, 34.19], [1.24, -8.21, 33.35], [-5.44, -5.62, 32.44], [-4.05, -7.75, 31.46], [0.65, -7.54, 30.74], [-1.92, -7.16, 30.27], [-3.4, -8.54, 42.81], [-3.71, -1.26, 42.06], [-1.3, -8.1, 41.17], [-1.63, -0.78, 40.42], [-4.23, -0.51, 39.42], [-1.82, -7.36, 38.57], [-2.15, -0.04, 37.71], [-2.93, -9.21, 36.83], [-3.26, -1.88, 35.95], [-0.86, -8.73, 35.13], [-3.46, -8.48, 34.21], [-3.84, -1.2, 33.29], [-1.36, -8.05, 32.56], [-1.75, -0.67, 31.54], [-4.36, -0.44, 30.65], [-7.08, -0.2, 29.78], [-4.31, -3.82, 42.81], [-2.8, -5.98, 42.06], [-2.2, -3.39, 41.17], [-0.72, -5.49, 40.42], [-3.32, -5.23, 39.42], [-2.73, -2.64, 38.57], [-1.24, -4.75, 37.71], [-3.84, -4.5, 36.83], [-2.35, -6.6, 35.95], [-1.76, -4.0, 35.08], [-4.36, -3.76, 34.19], [-2.85, -5.85, 33.32], [-2.29, -3.25, 32.46], [-0.66, -5.28, 31.46], [-3.3, -5.09, 30.78], [-5.57, -5.35, 29.36]], "largest_force_eV_per_A": 0.072}, "run_times": ["structure search with the learned potential PET-MAD and D3 (136 atoms): 293 s on 16 vCPUs (AMD EPYC).", "r²SCAN+rVV10 potentials and edges of a bulk crystal in our DFT code (3 atoms): 5 s on 16 vCPUs (AMD EPYC).", "HSE06 band edges of a bulk crystal in our DFT code (3 atoms): 8 s on 16 vCPUs (AMD EPYC).", "r²SCAN+rVV10 relaxation of a slab in our DFT code, 7 runs (64 to 136 atoms): 23 to 667 s each on 16 vCPUs (Intel Xeon).", "r²SCAN+rVV10 single point of a slab in our DFT code, 3 runs (136 atoms): 395 to 433 s each on 60 vCPUs (AMD EPYC).", "r²SCAN+rVV10 single point of a slab in our DFT code, 4 runs (64 to 72 atoms): 73 to 234 s each on 16 vCPUs (Intel Xeon)."]}